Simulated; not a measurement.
{"reaction": "Hf(CH3O)(MeCp)2(CH3) + cyclo[NHSiH2NHSiH2] → Hf(NHSiH2NHSiH2OCH3)(MeCp)2(CH3)", "site": "cyclo[NHSiH2NHSiH2] stands for a silazane ring of two Si. The surface is silicon nitride.", "what": "Exchange, which opens the ring. It breaks Hf–O and Si–N, and makes Hf–N and Si–O.", "abbreviations": {"MeCp": "methylcyclopentadienyl, C6H7"}, "about": "In area-selective deposition, unwanted growth often starts at a few sites or flaws of the surface that should stay bare. This is one first reaction at such a site, of a precursor, a fragment of one, an inhibitor, a co-reactant or a by-product. The second reactant is a small molecule that stands for one site of a surface, and its other groups only cap the bonds that would go on into the solid. It's free in the gas, so it lacks the solid's stiffness, crowding and neighbouring sites, and a cap that bends round and binds can set a value or a trend. Each molecule is taken as a monomer, though some dimerise, as many of Al's do. The entropies and rates are those of two free molecules, so they don't give a chance of sticking to a surface. The reaction was listed by rule, so the same pair may react faster in another way, and its molecules may never have been made. A complex may be held by a cap, and needn't be the lowest. Formulas show which atoms were joined at the start, and no multiple bonds.", "method": {"program": "PySCF 2.15.1, in Gaussian basis sets with density fitting. Elements beyond Kr have scalar-relativistic core potentials, and lighter ones no relativity.", "search": "The learned potential OrbMol-v2 searched each molecule's shapes, conformers and spins. It sought the path from random guesses with the bonds half made, and by drawing the free molecules together, and followed each saddle down on both sides. Isomers of one complex are taken to interconvert freely.", "structures": "The lowest few forms of each molecule and the lowest path's saddles were relaxed in ωB97X-D3(BJ), in def2-TZVP with def2-SVP on C and H. So were that path's intermediates, and the reactants' complex and the deepest one where the potential binds them by over 34 kJ/mol, in one whole spin. That functional also gave the harmonic vibrations (by finite differences), the dipoles, the Mayer bond orders and the Hirshfeld charges, whose free atoms are spherical, spin-restricted Hartree–Fock ones.", "energies": "Single points on those structures in def2-TZVPD, with no counterpoise correction. ωB97M-V is the main method, and each molecule has the spin that is lowest in it. Open shells are unrestricted, and so is a singlet saddle, pair's complex or molecule with a partly filled d shell, where ωB97X-D3(BJ) finds that lower. Those states were tested for stability only in that functional, from which the others start. The d⁰ molecules of Cr, Ru and Os were tested too, unless a doubt says otherwise, but are taken as open shells only where all four functionals prefer that by 8 kJ/mol or more, since exact exchange favours it. Other singlet molecules are restricted and untested. r²SCAN has no exact exchange, and usually puts barriers too low. Spin–orbit coupling is left out, but for the levels of free O, OH and halogen atoms, which are from separate first-order PBE0 runs in our DFT code.", "thermal_terms": "Ideal gases at 1 bar, of rigid rotors with unscaled harmonic vibrations, each in one conformer. The entropy of modes under about 100 cm⁻¹ is damped by Grimme's formula. All the methods share these terms.", "rates": "Transition-state theory from the free reactants over each saddle, with Eckart's tunnelling. That is in series with their meeting, as hard spheres 5 Å across, and with the products' parting, by detailed balance with such a meeting (or for a single product, with its falling apart at kT/h). They're forward rates, in the limit of high pressure, with any complex in a steady state. An error of 10 kJ/mol changes one eightfold at 300 °C. The shared entropies' error can be tenfold too, and isn't in the spread."}, "known_errors": ["Against measurements on small molecules, ωB97M-V missed three of our five marks. Its reaction enthalpies are off by 7 kJ/mol on average (8%) in 27 cases with no transition metal, which passed, and by 20 (24%) in 14 with one, which missed. Its 16 rates of abstraction are off threefold on average, which passed. Its 12 other rates are off twentyfold, and their changes between like cases by 106%, which missed. The worst are its only two of transition metals: Ti(NMe2)4 with NH3 is ten million times too slow, for no known reason, and Fe(CO)4 with H2, which changes spin, 20,000 times too fast. Its 20 activation energies are off by 7 kJ/mol (42%), which missed. In that order CCSD(T), which lacks that Ti case, is off by 6%, 16%, elevenfold, eightfold and 21%. Four more cases have no calculated rate. Nearly all the rates are of silanes and germanes, and none is of Mo, W, Ru, Rh or Ir, nor of an exchange between centres, a silylation, an addition to an oxo or a transfer of O.", "In 47 random cases with a rate, most of them small, a separate search from other random starts gave one over ten times higher in 1 (2%), by 300,000 times, and over ten times lower in 2.", "DFT refines only the potential's lowest saddle for a stage, unless that fails. ", "No site's model was checked against a measurement on a surface. So a small difference between two sites may be chance."], "molecules": {"Hf(CH3O)(MeCp)2(CH3)": {"spin": "singlet", "reacting_bonds": ["Hf–O 1.95 Å, order 1.03"], "charges_e": ["Hf +0.56"], "dipole_D": 1.67, "symmetry_number": 1}, "cyclo[NHSiH2NHSiH2]": {"spin": "singlet", "reacting_bonds": ["Si–N 1.73 Å, order 1.05"], "charges_e": ["Si +0.42"], "dipole_D": 0.0, "symmetry_number": 4}, "Hf(NHSiH2NHSiH2OCH3)(MeCp)2(CH3)": {"spin": "singlet", "reacting_bonds": ["Hf–N 2.09 Å, order 0.98", "Si–O 1.65 Å, order 1.10"], "charges_e": ["Hf +0.55", "Si +0.41"], "dipole_D": 2.44, "symmetry_number": 1}}, "the_parted_bond_in_the_product": "Hf–O 4.09 Å, order 0.00", "reaction_enthalpy_at_298_K_kJ_mol": {"ωB97M-V": -102.7, "PW6B95-D3(BJ)": -98.4, "PBE0-D3(BJ)": -99.1, "r²SCAN-D4": -96.8, "range": "5.9 kJ/mol, 6% of their mean size", "signs": "agree"}, "of_which_zero_point_kJ_mol": 10.6, "reaction_entropy_at_298_K_J_mol_K": -196.4, "ωB97M-V_reaction_free_energy_at_1_bar_kJ_mol": {"100 °C": -28.9, "200 °C": -8.6, "300 °C": 11.6, "400 °C": 31.7}, "paths": [{"whole_spin": "singlet", "tries": 264, "path": "The lowest found. A lower one may exist.", "stages": [{"saddle_between": "the reactants' complex and an intermediate with both the old and the new bonds, by descents on the potential, whose saddle is like this one", "imaginary_mode_cm-1": "54i", "enthalpy_over_the_free_reactants_at_298_K_kJ_mol": {"ωB97M-V": -13.7, "PW6B95-D3(BJ)": -15.6, "PBE0-D3(BJ)": -9.9, "r²SCAN-D4": -4.9, "range": "10.7 kJ/mol, 97% of their mean size", "signs": "agree"}, "of_which_zero_point_kJ_mol": 9.1, "entropy_at_298_K_J_mol_K": -202.6, "parting": ["Hf–O 2.04 Å, order 0.74", "Si–N 1.76 Å, order 0.99"], "forming": ["Hf–N 3.29 Å, order 0.14", "Si–O 2.32 Å, order 0.19"], "charge_on_the_first_reactants_atoms_e": 0.17, "structure_Å": "Hf 0.00 0.00 0.00; C -0.02 -2.26 0.02; H 0.58 -2.71 0.83; H 0.38 -2.67 -0.92; H -1.05 -2.65 0.14; C 1.88 -1.06 -2.80; H 0.94 -0.84 -3.33; H 1.92 -2.13 -2.58; H 2.71 -0.83 -3.50; C 2.00 -0.24 -1.55; C 1.74 1.14 -1.41; H 1.40 1.80 -2.21; C 1.96 1.52 -0.07; H 1.84 2.53 0.34; C 2.41 0.37 0.64; H 2.69 0.32 1.69; C 2.42 -0.71 -0.27; H 2.69 -1.74 -0.04; C -3.32 1.34 0.46; H -3.45 2.43 0.57; H -4.23 0.86 0.85; H -3.25 1.11 -0.61; C -2.11 0.86 1.22; C -1.88 -0.46 1.66; H -2.54 -1.31 1.48; C -0.66 -0.50 2.39; H -0.22 -1.38 2.86; C -0.12 0.80 2.39; H 0.80 1.12 2.88; C -0.99 1.64 1.64; H -0.86 2.71 1.48; C -2.00 -0.97 -2.23; H -3.05 -0.93 -1.89; H -1.60 -1.96 -2.00; H -1.99 -0.83 -3.32; O -1.24 0.05 -1.61; N -1.10 3.52 -3.74; H -0.86 3.74 -4.69; Si -1.34 1.94 -2.96; H -0.40 1.03 -3.68; H -2.75 1.49 -3.13; N -0.97 2.78 -1.47; H -1.47 2.63 -0.62; Si -0.79 4.32 -2.26; H 0.56 4.94 -2.14; H -1.77 5.34 -1.80"}, {"saddle_between": "an intermediate with both the old and the new bonds and the product, by descents in DFT", "imaginary_mode_cm-1": "102i", "enthalpy_over_the_free_reactants_at_298_K_kJ_mol": {"ωB97M-V": -68.2, "PW6B95-D3(BJ)": -69.2, "PBE0-D3(BJ)": -63.0, "r²SCAN-D4": -58.8, "range": "10.4 kJ/mol, 16% of their mean size", "signs": "agree"}, "of_which_zero_point_kJ_mol": 12.6, "entropy_at_298_K_J_mol_K": -218.6, "parting": ["Hf–O 2.80 Å, order 0.11", "Si–N 2.38 Å, order 0.31"], "forming": ["Hf–N 2.15 Å, order 0.80", "Si–O 1.69 Å, order 0.91"], "charge_on_the_first_reactants_atoms_e": 0.17, "structure_Å": "Hf 0.00 0.00 0.00; C 1.94 -0.36 1.14; H 2.33 -1.36 0.91; H 1.87 -0.29 2.24; H 2.71 0.36 0.82; C 0.52 -3.52 -0.42; H 0.46 -3.50 -1.52; H 1.57 -3.33 -0.12; H 0.27 -4.55 -0.10; C -0.42 -2.52 0.19; C -1.56 -1.96 -0.43; H -1.87 -2.14 -1.45; C -2.19 -1.09 0.49; H -3.10 -0.51 0.31; C -1.45 -1.13 1.70; H -1.68 -0.58 2.62; C -0.36 -2.01 1.51; H 0.40 -2.25 2.26; C 0.79 2.17 2.81; H 0.34 1.41 3.46; H 1.87 2.00 2.77; H 0.61 3.15 3.27; C 0.19 2.13 1.43; C 0.87 2.38 0.20; H 1.94 2.54 0.10; C -0.07 2.35 -0.85; H 0.15 2.48 -1.91; C -1.34 2.08 -0.29; H -2.28 2.00 -0.83; C -1.18 1.95 1.11; H -1.97 1.76 1.83; C -2.64 0.32 -2.83; H -2.78 1.33 -3.25; H -3.01 -0.41 -3.57; H -3.26 0.23 -1.92; O -1.29 0.09 -2.48; N 1.18 0.71 -3.93; H 1.27 1.27 -4.76; Si -0.17 -0.33 -3.67; H 0.05 -1.80 -3.71; H -0.99 -0.08 -4.90; N 1.18 -0.51 -1.72; H 1.51 -1.47 -1.62; Si 2.27 0.45 -2.63; H 3.50 -0.31 -3.00; H 2.72 1.72 -2.00"}], "lowest_complexes_found": [{"what": "an intermediate with both the old and the new bonds", "enthalpy_over_the_free_reactants_at_298_K_kJ_mol": {"ωB97M-V": -67.2, "PW6B95-D3(BJ)": -72.5, "PBE0-D3(BJ)": -63.9, "r²SCAN-D4": -57.6, "range": "14.9 kJ/mol, 23% of their mean size", "signs": "agree"}, "entropy_at_298_K_J_mol_K": -225.0, "parting": ["Hf–O 2.37 Å, order 0.28", "Si–N 2.00 Å, order 0.63"], "forming": ["Hf–N 2.24 Å, order 0.60", "Si–O 1.74 Å, order 0.77"], "charge_on_the_first_reactants_atoms_e": 0.19}]}], "rates": {"°C": [100, 200, 300, 400], "log10_rate_constant_cm3_per_molecule_and_s": {"ωB97M-V": [-15.2, -15.5, -15.7, -15.8], "PW6B95-D3(BJ)": [-14.9, -15.3, -15.5, -15.6], "PBE0-D3(BJ)": [-15.7, -15.9, -16.0, -16.1], "r²SCAN-D4": [-16.4, -16.5, -16.5, -16.5], "range": [1.5, 1.2, 1.0, 0.9]}, "ωB97M-V_log10_chance_per_collision": [-5.6, -5.9, -6.2, -6.3], "ωB97M-V_limited_at_300_°C_by": "a saddle", "ωB97M-V_tunnelling_factor_at_the_highest_saddle": [1.0, 1.0, 1.0, 1.0]}, "doubts": ["Some of these results are doubtful; see the notes after them."], "notes_on_the_results": {"doubts": ["cyclo[NHSiH2NHSiH2] has an imaginary mode, of 164i cm⁻¹, which is counted as real. A lower structure may lie near.", "Its highest saddle lies below the free reactants in electronic energy, where transition-state theory overstates the rate. No barrier was sought on the way into the complex before it."]}, "run_times": ["search over shapes, conformers and spins, with the learned potential OrbMol-v2, 2 runs (36 to 46 atoms): 297 to 924 s each on 16 vCPUs (AMD EPYC).", "ωB97X-D3(BJ) relaxations and vibrations, and single points in four functionals, in PySCF (36 atoms): 8,254 s on 16 vCPUs (AMD EPYC).", "search over shapes, conformers and spins, with the learned potential OrbMol-v2 (10 atoms): 28 s on 4 vCPUs (AMD EPYC).", "ωB97X-D3(BJ) relaxations and vibrations, and single points in four functionals, in PySCF (10 atoms): 187 s on 8 vCPUs (AMD EPYC).", "ωB97X-D3(BJ) relaxations and vibrations, and single points in four functionals, in PySCF (46 atoms): 11,602 s on 32 vCPUs (AMD EPYC).", "search for a reaction's path, with the learned potential OrbMol-v2 (46 atoms): 2,830 s on 16 vCPUs (Intel Xeon).", "ωB97X-D3(BJ) saddle search and vibrations, and single points in four functionals, in PySCF, 2 runs (46 atoms): 14,765 to 29,421 s each on 32 vCPUs (Intel Xeon).", "ωB97X-D3(BJ) relaxation of a complex, its vibrations, and single points in four functionals, in PySCF (46 atoms): 20,119 s on 32 vCPUs (Intel Xeon).", "search for a reaction's path, with the learned potential OrbMol-v2 (46 atoms): 4,337 s on 32 vCPUs (AMD EPYC)."]}